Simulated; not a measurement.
{"film": "HfSi", "about": "The clean faces of a conductor for atomic layer deposition.", "method": "Plane-wave PAW DFT, with no Hubbard U or spin–orbit coupling. rev-vdW-DF2 made the structures, and the other functionals are single points on those. Each energy had a search for lower electronic states, and is extrapolated to no smearing. optB88-vdW is close kin to rev-vdW-DF2, so their agreement shows little, and RPBE has no dispersion, which leaves layered and molecular crystals strained or unbound. Each slab is at least 12 Å thick, with the same ending on both sides and its middle held, and was shaken and relaxed in the face's smallest cell, so no larger reconstruction was searched. optB88-vdW and RPBE have spin on a slab only where rev-vdW-DF2 found a moment. Only up to nine faces with the smallest cells were tried, and none whose two sides can't be alike. Surface energies are at the middle of the range of chemical potentials, whose limits are where the film lies beside its neighbours among the solids that were calculated, by each functional's static energies. The indices are those of a cell with sides of 6.878, 3.778 and 5.234 Å.", "lab_check": "These surface energies and work functions haven't been checked against measurements.", "crystal_in_rev-vdW-DF2": {"space_group": "Pnma (62)", "cell_of_the_indices": {"a_Å": 6.878, "b_Å": 3.778, "c_Å": 5.234, "alpha": 90.0, "beta": 90.0, "gamma": 90.0}}, "Si-poor_and_rich_neighbours": {"rev-vdW-DF2": ["Hf3Si2", "HfSi2"], "r²SCAN+rVV10": ["Hf3Si2", "HfSi2"], "optB88-vdW": ["Hf5Si4", "Si"], "RPBE": ["Hf3Si2", "HfSi2"]}, "faces": [{"face": "(210), ending 4", "outer_planes_as_cut_with_their_depths_in_Å": "Si2 0.0; Hf2 0.2; Hf2 0.7; Si2 0.8", "cell_in_Å²": 53.5, "surface_energy_in_J/m²": {"rev-vdW-DF2": 1.74, "r²SCAN+rVV10": 1.85, "optB88-vdW": 1.62, "RPBE": 1.34}, "work_function_in_eV": {"rev-vdW-DF2": 4.36, "r²SCAN+rVV10": 4.26, "optB88-vdW": 4.37, "RPBE": 4.03}, "largest_move_in_rev-vdW-DF2_in_Å": 0.26}, {"face": "(111), ending 3", "outer_planes_as_cut_with_their_depths_in_Å": "Si 0.0; Si 0.4; Hf 1.0; Si 1.2", "cell_in_Å²": 48.6, "surface_energy_in_J/m²": {"rev-vdW-DF2": 1.96, "r²SCAN+rVV10": 2.09, "optB88-vdW": 1.82, "RPBE": 1.58}, "rev-vdW-DF2_at_the_Si-poor_and_rich_limits": [2.09, 1.83], "work_function_in_eV": {"rev-vdW-DF2": 4.75, "r²SCAN+rVV10": 4.7, "optB88-vdW": 4.77, "RPBE": 4.48}, "largest_move_in_rev-vdW-DF2_in_Å": 0.21}, {"face": "(101), ending 4", "outer_planes_as_cut_with_their_depths_in_Å": "Hf 0.0; Si 0.1; Si 0.4; Si 1.2", "cell_in_Å²": 32.7, "surface_energy_in_J/m²": {"rev-vdW-DF2": 1.98, "r²SCAN+rVV10": 2.14, "optB88-vdW": 1.85, "RPBE": 1.59}, "rev-vdW-DF2_at_the_Si-poor_and_rich_limits": [2.18, 1.79], "work_function_in_eV": {"rev-vdW-DF2": 4.29, "r²SCAN+rVV10": 4.16, "optB88-vdW": 4.3, "RPBE": 3.97}, "largest_move_in_rev-vdW-DF2_in_Å": 0.22}, {"face": "(110), ending 4", "outer_planes_as_cut_with_their_depths_in_Å": "Hf 0.0; Si 0.4; Si 0.7; Hf 1.2", "cell_in_Å²": 41.1, "surface_energy_in_J/m²": {"rev-vdW-DF2": 2.01, "r²SCAN+rVV10": 2.14, "optB88-vdW": 1.88, "RPBE": 1.62}, "work_function_in_eV": {"rev-vdW-DF2": 3.98, "r²SCAN+rVV10": 3.83, "optB88-vdW": 3.99, "RPBE": 3.64}, "largest_move_in_rev-vdW-DF2_in_Å": 0.32}, {"face": "(111), ending 4", "outer_planes_as_cut_with_their_depths_in_Å": "Si 0.0; Hf 0.7; Si 0.8; Hf 1.1", "cell_in_Å²": 48.6, "surface_energy_in_J/m²": {"rev-vdW-DF2": 2.03, "r²SCAN+rVV10": 2.16, "optB88-vdW": 1.91, "RPBE": 1.64}, "work_function_in_eV": {"rev-vdW-DF2": 4.42, "r²SCAN+rVV10": 4.33, "optB88-vdW": 4.43, "RPBE": 4.11}, "largest_move_in_rev-vdW-DF2_in_Å": 0.28}, {"face": "(110), ending 1", "outer_planes_as_cut_with_their_depths_in_Å": "Si 0.0; Si 0.3; Hf 0.7; Hf 1.2", "cell_in_Å²": 41.1, "surface_energy_in_J/m²": {"rev-vdW-DF2": 2.05, "r²SCAN+rVV10": 2.19, "optB88-vdW": 1.89, "RPBE": 1.65}, "rev-vdW-DF2_at_the_Si-poor_and_rich_limits": [2.2, 1.89], "work_function_in_eV": {"rev-vdW-DF2": 4.97, "r²SCAN+rVV10": 4.95, "optB88-vdW": 4.99, "RPBE": 4.71}, "largest_move_in_rev-vdW-DF2_in_Å": 0.22}, {"face": "(110), ending 2", "outer_planes_as_cut_with_their_depths_in_Å": "Si 0.0; Hf 0.4; Hf 0.9; Si 1.4", "cell_in_Å²": 41.1, "surface_energy_in_J/m²": {"rev-vdW-DF2": 2.05, "r²SCAN+rVV10": 2.17, "optB88-vdW": 1.91, "RPBE": 1.64}, "work_function_in_eV": {"rev-vdW-DF2": 4.22, "r²SCAN+rVV10": 4.09, "optB88-vdW": 4.23, "RPBE": 3.89}, "largest_move_in_rev-vdW-DF2_in_Å": 0.26}, {"face": "(010)", "outer_planes_as_cut_with_their_depths_in_Å": "Hf2Si2 0.0; Hf2Si2 1.9; Hf2Si2 3.8; Hf2Si2 5.7", "cell_in_Å²": 36.0, "surface_energy_in_J/m²": {"rev-vdW-DF2": 2.06, "r²SCAN+rVV10": 2.2, "optB88-vdW": 1.95, "RPBE": 1.69}, "work_function_in_eV": {"rev-vdW-DF2": 3.88, "r²SCAN+rVV10": 3.7, "optB88-vdW": 3.89, "RPBE": 3.5}, "largest_move_in_rev-vdW-DF2_in_Å": 0.19}, {"face": "(001), ending 2", "outer_planes_as_cut_with_their_depths_in_Å": "Hf 0.0; Si 0.1; Si 1.2; Hf 1.3", "cell_in_Å²": 26.0, "surface_energy_in_J/m²": {"rev-vdW-DF2": 2.08, "r²SCAN+rVV10": 2.24, "optB88-vdW": 1.94, "RPBE": 1.71}, "work_function_in_eV": {"rev-vdW-DF2": 4.06, "r²SCAN+rVV10": 3.89, "optB88-vdW": 4.07, "RPBE": 3.68}, "largest_move_in_rev-vdW-DF2_in_Å": 0.27}, {"face": "(011), ending 4", "outer_planes_as_cut_with_their_depths_in_Å": "Si2 0.0; Hf2 0.8; Hf2 1.6; Si2 2.4", "cell_in_Å²": 44.4, "surface_energy_in_J/m²": {"rev-vdW-DF2": 2.15, "r²SCAN+rVV10": 2.29, "optB88-vdW": 2.03, "RPBE": 1.76}, "work_function_in_eV": {"rev-vdW-DF2": 4.52, "r²SCAN+rVV10": 4.45, "optB88-vdW": 4.53, "RPBE": 4.24}, "largest_move_in_rev-vdW-DF2_in_Å": 0.13, "magnetic_in": ["r²SCAN+rVV10"]}, {"face": "(101), ending 5", "outer_planes_as_cut_with_their_depths_in_Å": "Si 0.0; Si 0.8; HfSi 1.2; Hf 2.3", "cell_in_Å²": 32.7, "surface_energy_in_J/m²": {"rev-vdW-DF2": 2.18, "r²SCAN+rVV10": 2.37, "optB88-vdW": 2.01, "RPBE": 1.79}, "rev-vdW-DF2_at_the_Si-poor_and_rich_limits": [2.38, 1.99], "work_function_in_eV": {"rev-vdW-DF2": 5.1, "r²SCAN+rVV10": 5.09, "optB88-vdW": 5.12, "RPBE": 4.87}, "largest_move_in_rev-vdW-DF2_in_Å": 0.17}, {"face": "(011), ending 3", "outer_planes_as_cut_with_their_depths_in_Å": "Si2 0.0; Si2 0.7; Hf2 1.5; Hf2 2.2", "cell_in_Å²": 44.4, "surface_energy_in_J/m²": {"rev-vdW-DF2": 2.18, "r²SCAN+rVV10": 2.36, "optB88-vdW": 2.02, "RPBE": 1.83}, "rev-vdW-DF2_at_the_Si-poor_and_rich_limits": [2.47, 1.89], "work_function_in_eV": {"rev-vdW-DF2": 5.16, "r²SCAN+rVV10": 5.18, "optB88-vdW": 5.19, "RPBE": 4.94}, "largest_move_in_rev-vdW-DF2_in_Å": 0.07}, {"face": "(100), ending 3", "outer_planes_as_cut_with_their_depths_in_Å": "Si 0.0; Si 0.6; Hf 1.5; Hf 2.5", "cell_in_Å²": 19.8, "surface_energy_in_J/m²": {"rev-vdW-DF2": 2.2, "r²SCAN+rVV10": 2.39, "optB88-vdW": 2.04, "RPBE": 1.83}, "rev-vdW-DF2_at_the_Si-poor_and_rich_limits": [2.53, 1.88], "work_function_in_eV": {"rev-vdW-DF2": 5.07, "r²SCAN+rVV10": 5.05, "optB88-vdW": 5.09, "RPBE": 4.85}, "largest_move_in_rev-vdW-DF2_in_Å": 0.18}, {"face": "(210), ending 3", "outer_planes_as_cut_with_their_depths_in_Å": "Si2 0.0; Si2 1.7; Hf2 1.9; Hf2 2.4", "cell_in_Å²": 53.5, "surface_energy_in_J/m²": {"rev-vdW-DF2": 2.32, "r²SCAN+rVV10": 2.51, "optB88-vdW": 2.16, "RPBE": 1.95}, "rev-vdW-DF2_at_the_Si-poor_and_rich_limits": [2.56, 2.08], "work_function_in_eV": {"rev-vdW-DF2": 5.07, "r²SCAN+rVV10": 5.09, "optB88-vdW": 5.1, "RPBE": 4.86}, "largest_move_in_rev-vdW-DF2_in_Å": 0.71}, {"face": "(201), ending 5", "outer_planes_as_cut_with_their_depths_in_Å": "Si 0.0; Si 0.3; HfSi 0.9; Hf 1.5", "cell_in_Å²": 47.3, "surface_energy_in_J/m²": {"rev-vdW-DF2": 2.33, "r²SCAN+rVV10": 2.52, "optB88-vdW": 2.2, "RPBE": 1.93}, "rev-vdW-DF2_at_the_Si-poor_and_rich_limits": [2.47, 2.2], "work_function_in_eV": {"rev-vdW-DF2": 4.74, "r²SCAN+rVV10": 4.69, "optB88-vdW": 4.76, "RPBE": 4.45}, "largest_move_in_rev-vdW-DF2_in_Å": 0.18, "magnetic_in": ["r²SCAN+rVV10"]}, {"face": "(011), ending 2", "outer_planes_as_cut_with_their_depths_in_Å": "Hf2 0.0; Si2 0.8; Si2 1.5; Hf2 2.3", "cell_in_Å²": 44.4, "surface_energy_in_J/m²": {"rev-vdW-DF2": 2.36, "r²SCAN+rVV10": 2.53, "optB88-vdW": 2.24, "RPBE": 1.98}, "work_function_in_eV": {"rev-vdW-DF2": 3.6, "r²SCAN+rVV10": 3.42, "optB88-vdW": 3.61, "RPBE": 3.19}, "largest_move_in_rev-vdW-DF2_in_Å": 0.29, "magnetic_in": ["r²SCAN+rVV10"]}, {"face": "(111), ending 5", "outer_planes_as_cut_with_their_depths_in_Å": "Hf 0.0; Si 0.1; Hf 0.4; Hf 0.7", "cell_in_Å²": 48.6, "surface_energy_in_J/m²": {"rev-vdW-DF2": 2.36, "r²SCAN+rVV10": 2.52, "optB88-vdW": 2.25, "RPBE": 1.96}, "rev-vdW-DF2_at_the_Si-poor_and_rich_limits": [2.23, 2.49], "work_function_in_eV": {"rev-vdW-DF2": 4.16, "r²SCAN+rVV10": 4.02, "optB88-vdW": 4.17, "RPBE": 3.79}, "largest_move_in_rev-vdW-DF2_in_Å": 0.28, "magnetic_in": ["r²SCAN+rVV10"]}, {"face": "(111), ending 6", "outer_planes_as_cut_with_their_depths_in_Å": "Si 0.0; Hf 0.3; Hf 0.6; Si 0.9", "cell_in_Å²": 48.6, "surface_energy_in_J/m²": {"rev-vdW-DF2": 2.36, "r²SCAN+rVV10": 2.52, "optB88-vdW": 2.23, "RPBE": 1.96}, "work_function_in_eV": {"rev-vdW-DF2": 4.27, "r²SCAN+rVV10": 4.12, "optB88-vdW": 4.29, "RPBE": 3.93}, "largest_move_in_rev-vdW-DF2_in_Å": 0.2, "magnetic_in": ["r²SCAN+rVV10"]}, {"face": "(111), ending 1", "outer_planes_as_cut_with_their_depths_in_Å": "Si 0.0; Hf 0.1; Si 0.8; Si 1.2", "cell_in_Å²": 48.6, "surface_energy_in_J/m²": {"rev-vdW-DF2": 2.37, "r²SCAN+rVV10": 2.53, "optB88-vdW": 2.22, "RPBE": 1.99}, "rev-vdW-DF2_at_the_Si-poor_and_rich_limits": [2.5, 2.24], "work_function_in_eV": {"rev-vdW-DF2": 4.32, "r²SCAN+rVV10": 4.22, "optB88-vdW": 4.34, "RPBE": 4.02}, "largest_move_in_rev-vdW-DF2_in_Å": 0.25, "magnetic_in": ["r²SCAN+rVV10"]}, {"face": "(101), ending 6", "outer_planes_as_cut_with_their_depths_in_Å": "Si 0.0; HfSi 0.4; Hf 1.5; Hf 1.9", "cell_in_Å²": 32.7, "surface_energy_in_J/m²": {"rev-vdW-DF2": 2.39, "r²SCAN+rVV10": 2.6, "optB88-vdW": 2.22, "RPBE": 2.01}, "work_function_in_eV": {"rev-vdW-DF2": 4.78, "r²SCAN+rVV10": 4.75, "optB88-vdW": 4.8, "RPBE": 4.51}, "largest_move_in_rev-vdW-DF2_in_Å": 0.2}, {"face": "(111), ending 2", "outer_planes_as_cut_with_their_depths_in_Å": "Hf 0.0; Si 0.7; Si 1.0; Hf 1.7", "cell_in_Å²": 48.6, "surface_energy_in_J/m²": {"rev-vdW-DF2": 2.39, "r²SCAN+rVV10": 2.56, "optB88-vdW": 2.26, "RPBE": 2.01}, "work_function_in_eV": {"rev-vdW-DF2": 3.72, "r²SCAN+rVV10": 3.44, "optB88-vdW": 3.74, "RPBE": 3.35}, "largest_move_in_rev-vdW-DF2_in_Å": 0.44, "magnetic_in": ["r²SCAN+rVV10"]}, {"face": "(111), ending 8", "outer_planes_as_cut_with_their_depths_in_Å": "Hf 0.0; Si 0.3; Hf 0.4; Si 1.1", "cell_in_Å²": 48.6, "surface_energy_in_J/m²": {"rev-vdW-DF2": 2.44, "r²SCAN+rVV10": 2.61, "optB88-vdW": 2.3, "RPBE": 2.06}, "work_function_in_eV": {"rev-vdW-DF2": 3.82, "r²SCAN+rVV10": 3.64, "optB88-vdW": 3.84, "RPBE": 3.46}, "largest_move_in_rev-vdW-DF2_in_Å": 0.3, "magnetic_in": ["r²SCAN+rVV10"]}, {"face": "(201), ending 6", "outer_planes_as_cut_with_their_depths_in_Å": "Si 0.0; HfSi 0.6; Hf 1.2; Hf 1.4", "cell_in_Å²": 47.3, "surface_energy_in_J/m²": {"rev-vdW-DF2": 2.45, "r²SCAN+rVV10": 2.65, "optB88-vdW": 2.32, "RPBE": 2.05}, "work_function_in_eV": {"rev-vdW-DF2": 4.57, "r²SCAN+rVV10": 4.5, "optB88-vdW": 4.59, "RPBE": 4.26}, "largest_move_in_rev-vdW-DF2_in_Å": 0.19}, {"face": "(110), ending 3", "outer_planes_as_cut_with_their_depths_in_Å": "Hf 0.0; Hf 0.5; Si 0.9; Si 1.2", "cell_in_Å²": 41.1, "surface_energy_in_J/m²": {"rev-vdW-DF2": 2.51, "r²SCAN+rVV10": 2.7, "optB88-vdW": 2.39, "RPBE": 2.12}, "rev-vdW-DF2_at_the_Si-poor_and_rich_limits": [2.36, 2.66], "work_function_in_eV": {"rev-vdW-DF2": 3.52, "r²SCAN+rVV10": 3.32, "optB88-vdW": 3.54, "RPBE": 3.11}, "largest_move_in_rev-vdW-DF2_in_Å": 0.28, "magnetic_in": ["r²SCAN+rVV10"]}, {"face": "(201), ending 3", "outer_planes_as_cut_with_their_depths_in_Å": "Hf 0.0; HfSi 0.6; Si 1.2; Si 1.5", "cell_in_Å²": 47.3, "surface_energy_in_J/m²": {"rev-vdW-DF2": 2.52, "r²SCAN+rVV10": 2.71, "optB88-vdW": 2.37, "RPBE": 2.11}, "work_function_in_eV": {"rev-vdW-DF2": 4.43, "r²SCAN+rVV10": 4.26, "optB88-vdW": 4.44, "RPBE": 4.11}, "largest_move_in_rev-vdW-DF2_in_Å": 0.24, "magnetic_in": ["r²SCAN+rVV10"]}, {"face": "(001), ending 1", "outer_planes_as_cut_with_their_depths_in_Å": "Si 0.0; Hf 0.1; Hf 1.4; Si 1.5", "cell_in_Å²": 26.0, "surface_energy_in_J/m²": {"rev-vdW-DF2": 2.54, "r²SCAN+rVV10": 2.71, "optB88-vdW": 2.42, "RPBE": 2.13}, "work_function_in_eV": {"rev-vdW-DF2": 4.26, "r²SCAN+rVV10": 4.07, "optB88-vdW": 4.27, "RPBE": 3.93}, "largest_move_in_rev-vdW-DF2_in_Å": 0.15, "magnetic_in": ["r²SCAN+rVV10"]}, {"face": "(101), ending 3", "outer_planes_as_cut_with_their_depths_in_Å": "Hf 0.0; HfSi 1.1; Si 1.5; Si 2.3", "cell_in_Å²": 32.7, "surface_energy_in_J/m²": {"rev-vdW-DF2": 2.59, "r²SCAN+rVV10": 2.79, "optB88-vdW": 2.45, "RPBE": 2.22}, "work_function_in_eV": {"rev-vdW-DF2": 3.54, "r²SCAN+rVV10": 3.38, "optB88-vdW": 3.55, "RPBE": 3.06}, "largest_move_in_rev-vdW-DF2_in_Å": 0.45, "magnetic_in": ["r²SCAN+rVV10"]}, {"face": "(100), ending 2", "outer_planes_as_cut_with_their_depths_in_Å": "Hf 0.0; Si 0.9; Si 1.5; Hf 2.4", "cell_in_Å²": 19.8, "surface_energy_in_J/m²": {"rev-vdW-DF2": 2.65, "r²SCAN+rVV10": 2.85, "optB88-vdW": 2.53, "RPBE": 2.29}, "work_function_in_eV": {"rev-vdW-DF2": 3.28, "r²SCAN+rVV10": 2.92, "optB88-vdW": 3.29, "RPBE": 2.74}, "largest_move_in_rev-vdW-DF2_in_Å": 0.29}, {"face": "(100), ending 4", "outer_planes_as_cut_with_their_depths_in_Å": "Si 0.0; Hf 0.9; Hf 1.9; Si 2.8", "cell_in_Å²": 19.8, "surface_energy_in_J/m²": {"rev-vdW-DF2": 2.66, "r²SCAN+rVV10": 2.9, "optB88-vdW": 2.5, "RPBE": 2.27}, "work_function_in_eV": {"rev-vdW-DF2": 4.96, "r²SCAN+rVV10": 4.96, "optB88-vdW": 4.98, "RPBE": 4.69}, "largest_move_in_rev-vdW-DF2_in_Å": 0.05}, {"face": "(210), ending 2", "outer_planes_as_cut_with_their_depths_in_Å": "Hf2 0.0; Si2 0.2; Si2 1.9; Hf2 2.0", "cell_in_Å²": 53.5, "surface_energy_in_J/m²": {"rev-vdW-DF2": 2.7, "r²SCAN+rVV10": 2.92, "optB88-vdW": 2.55, "RPBE": 2.29}, "work_function_in_eV": {"rev-vdW-DF2": 3.93, "r²SCAN+rVV10": 3.73, "optB88-vdW": 3.95, "RPBE": 3.56}, "largest_move_in_rev-vdW-DF2_in_Å": 0.3, "magnetic_in": ["r²SCAN+rVV10"]}, {"face": "(201), ending 4", "outer_planes_as_cut_with_their_depths_in_Å": "HfSi 0.0; Si 0.6; Si 0.9; HfSi 1.6", "cell_in_Å²": 47.3, "surface_energy_in_J/m²": {"rev-vdW-DF2": 2.71, "r²SCAN+rVV10": 2.96, "optB88-vdW": 2.54, "RPBE": 2.36}, "rev-vdW-DF2_at_the_Si-poor_and_rich_limits": [2.84, 2.57], "work_function_in_eV": {"rev-vdW-DF2": 4.2, "r²SCAN+rVV10": 4.03, "optB88-vdW": 4.23, "RPBE": 3.85}, "largest_move_in_rev-vdW-DF2_in_Å": 0.3}, {"face": "(201), ending 2", "outer_planes_as_cut_with_their_depths_in_Å": "Hf 0.0; Hf 0.1; HfSi 0.7; Si 1.4", "cell_in_Å²": 47.3, "surface_energy_in_J/m²": {"rev-vdW-DF2": 2.73, "r²SCAN+rVV10": 2.94, "optB88-vdW": 2.6, "RPBE": 2.33}, "rev-vdW-DF2_at_the_Si-poor_and_rich_limits": [2.59, 2.86], "work_function_in_eV": {"rev-vdW-DF2": 3.73, "r²SCAN+rVV10": 3.53, "optB88-vdW": 3.75, "RPBE": 3.31}, "largest_move_in_rev-vdW-DF2_in_Å": 0.29, "magnetic_in": ["r²SCAN+rVV10"]}, {"face": "(111), ending 7", "outer_planes_as_cut_with_their_depths_in_Å": "Hf 0.0; Hf 0.3; Si 0.6; Hf 0.7", "cell_in_Å²": 48.6, "surface_energy_in_J/m²": {"rev-vdW-DF2": 2.74, "r²SCAN+rVV10": 2.93, "optB88-vdW": 2.61, "RPBE": 2.35}, "rev-vdW-DF2_at_the_Si-poor_and_rich_limits": [2.61, 2.87], "work_function_in_eV": {"rev-vdW-DF2": 3.66, "r²SCAN+rVV10": 3.5, "optB88-vdW": 3.68, "RPBE": 3.25}, "largest_move_in_rev-vdW-DF2_in_Å": 0.24, "magnetic_in": ["r²SCAN+rVV10"]}, {"face": "(101), ending 1", "outer_planes_as_cut_with_their_depths_in_Å": "Si 0.0; Hf 0.1; Hf 1.1; Hf 1.5", "cell_in_Å²": 32.7, "surface_energy_in_J/m²": {"rev-vdW-DF2": 2.75, "r²SCAN+rVV10": 2.93, "optB88-vdW": 2.62, "RPBE": 2.33}, "rev-vdW-DF2_at_the_Si-poor_and_rich_limits": [2.56, 2.94], "work_function_in_eV": {"rev-vdW-DF2": 4.41, "r²SCAN+rVV10": 4.29, "optB88-vdW": 4.42, "RPBE": 4.09}, "largest_move_in_rev-vdW-DF2_in_Å": 0.14, "magnetic_in": ["r²SCAN+rVV10"]}, {"face": "(201), ending 1", "outer_planes_as_cut_with_their_depths_in_Å": "HfSi 0.0; Hf 0.6; Hf 0.7; HfSi 1.3", "cell_in_Å²": 47.3, "surface_energy_in_J/m²": {"rev-vdW-DF2": 2.75, "r²SCAN+rVV10": 2.96, "optB88-vdW": 2.65, "RPBE": 2.35}, "rev-vdW-DF2_at_the_Si-poor_and_rich_limits": [2.62, 2.89], "work_function_in_eV": {"rev-vdW-DF2": 4.22, "r²SCAN+rVV10": 4.14, "optB88-vdW": 4.23, "RPBE": 3.89}, "largest_move_in_rev-vdW-DF2_in_Å": 0.23, "magnetic_in": ["r²SCAN+rVV10"]}, {"face": "(101), ending 2", "outer_planes_as_cut_with_their_depths_in_Å": "Hf 0.0; Hf 0.4; HfSi 1.5; Si 1.9", "cell_in_Å²": 32.7, "surface_energy_in_J/m²": {"rev-vdW-DF2": 2.94, "r²SCAN+rVV10": 3.13, "optB88-vdW": 2.84, "RPBE": 2.54}, "rev-vdW-DF2_at_the_Si-poor_and_rich_limits": [2.74, 3.13], "work_function_in_eV": {"rev-vdW-DF2": 3.95, "r²SCAN+rVV10": 3.78, "optB88-vdW": 3.96, "RPBE": 3.59}, "largest_move_in_rev-vdW-DF2_in_Å": 0.2, "largest_moment_in_rev-vdW-DF2_in_μB": 0.23, "magnetic_in": ["rev-vdW-DF2", "r²SCAN+rVV10", "optB88-vdW", "RPBE"]}, {"face": "(011), ending 1", "outer_planes_as_cut_with_their_depths_in_Å": "Hf2 0.0; Hf2 0.8; Si2 1.6; Si2 2.2", "cell_in_Å²": 44.4, "surface_energy_in_J/m²": {"rev-vdW-DF2": 2.96, "r²SCAN+rVV10": 3.21, "optB88-vdW": 2.85, "RPBE": 2.58}, "rev-vdW-DF2_at_the_Si-poor_and_rich_limits": [2.68, 3.25], "work_function_in_eV": {"rev-vdW-DF2": 4.13, "r²SCAN+rVV10": 4.01, "optB88-vdW": 4.15, "RPBE": 3.78}, "largest_move_in_rev-vdW-DF2_in_Å": 0.17, "magnetic_in": ["r²SCAN+rVV10"]}, {"face": "(210), ending 1", "outer_planes_as_cut_with_their_depths_in_Å": "Hf2 0.0; Hf2 0.5; Si2 0.7; Si2 2.4", "cell_in_Å²": 53.5, "surface_energy_in_J/m²": {"rev-vdW-DF2": 3.01, "r²SCAN+rVV10": 3.27, "optB88-vdW": 2.89, "RPBE": 2.62}, "rev-vdW-DF2_at_the_Si-poor_and_rich_limits": [2.77, 3.25], "work_function_in_eV": {"rev-vdW-DF2": 3.71, "r²SCAN+rVV10": 3.52, "optB88-vdW": 3.72, "RPBE": 3.31}, "largest_move_in_rev-vdW-DF2_in_Å": 0.24, "magnetic_in": ["r²SCAN+rVV10"]}, {"face": "(100), ending 1", "outer_planes_as_cut_with_their_depths_in_Å": "Hf 0.0; Hf 1.0; Si 1.9; Si 2.5", "cell_in_Å²": 19.8, "surface_energy_in_J/m²": {"rev-vdW-DF2": 3.26, "r²SCAN+rVV10": 3.52, "optB88-vdW": 3.17, "RPBE": 2.84}, "rev-vdW-DF2_at_the_Si-poor_and_rich_limits": [2.94, 3.58], "work_function_in_eV": {"rev-vdW-DF2": 3.89, "r²SCAN+rVV10": 3.84, "optB88-vdW": 3.9, "RPBE": 3.56}, "largest_move_in_rev-vdW-DF2_in_Å": 0.12, "magnetic_in": ["r²SCAN+rVV10"]}], "lowest": {"rev-vdW-DF2": "(210), ending 4", "r²SCAN+rVV10": "(210), ending 4", "optB88-vdW": "(210), ending 4", "RPBE": "(210), ending 4"}, "lowest_slab_in_rev-vdW-DF2": {"cell": {"a_Å": 5.234, "b_Å": 10.218, "c_Å": 27.0, "alpha": 90.0, "beta": 90.0, "gamma": 90.0}, "fractional_positions": "Si 0.8520 0.9412 0.2176; Si 0.6479 0.4412 0.2176; Hf 0.6237 0.6996 0.2333; Hf 0.8763 0.1996 0.2333; Hf 0.3710 0.9988 0.2500; Hf 0.1290 0.4988 0.2500; Si 0.1339 0.7631 0.2433; Si 0.3660 0.2631 0.2433; Si 0.8692 0.6677 0.3170; Si 0.6308 0.1677 0.3170; Hf 0.6249 0.4320 0.3217; Hf 0.8751 0.9320 0.3217; Hf 0.3760 0.7278 0.3404; Hf 0.1240 0.2278 0.3404; Si 0.1419 0.4913 0.3478; Si 0.3580 0.9913 0.3478; Si 0.8573 0.3952 0.4103; Si 0.6427 0.8952 0.4103; Hf 0.6268 0.1593 0.4169; Hf 0.8732 0.6593 0.4169; Hf 0.3738 0.4567 0.4354; Hf 0.1262 0.9567 0.4354; Si 0.1411 0.2206 0.4412; Si 0.3589 0.7206 0.4412; Si 0.8589 0.1236 0.5048; Si 0.6412 0.6236 0.5048; Hf 0.6262 0.8876 0.5106; Hf 0.8738 0.3876 0.5106; Hf 0.3732 0.1849 0.5291; Hf 0.1268 0.6849 0.5291; Si 0.1427 0.9490 0.5357; Si 0.3573 0.4490 0.5357; Si 0.8581 0.8529 0.5982; Si 0.6419 0.3529 0.5982; Hf 0.6240 0.6164 0.6055; Hf 0.8760 0.1164 0.6055; Hf 0.3751 0.9122 0.6243; Hf 0.1249 0.4122 0.6243; Si 0.1308 0.6765 0.6290; Si 0.3692 0.1765 0.6290; Si 0.8660 0.5811 0.7027; Si 0.6340 0.0811 0.7027; Hf 0.6290 0.3454 0.6960; Hf 0.8710 0.8454 0.6960; Hf 0.3763 0.6446 0.7126; Hf 0.1237 0.1446 0.7126; Si 0.1479 0.4030 0.7284; Si 0.3521 0.9030 0.7284"}, "run_times": ["rev-vdW-DF2 relaxation of a slab, 39 runs (16 to 48 atoms): 35 to 699 s each on 16 vCPUs (AMD EPYC, Intel Xeon).", "rev-vdW-DF2 single point, with a search for lower electronic states, 39 runs (16 to 48 atoms): 54 to 662 s each on 16 vCPUs (AMD EPYC, Intel Xeon).", "r²SCAN+rVV10 single point, with a search for lower electronic states, 39 runs (16 to 48 atoms): 120 to 8,491 s each on 16 vCPUs (AMD EPYC, Intel Xeon).", "optB88-vdW single point, with a search for lower electronic states, 39 runs (16 to 48 atoms): 19 to 218 s each on 16 vCPUs (AMD EPYC, Intel Xeon).", "RPBE single point, with a search for lower electronic states, 39 runs (16 to 48 atoms): 17 to 211 s each on 16 vCPUs (AMD EPYC, Intel Xeon)."]}